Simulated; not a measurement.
{"material": "Fm-3m ZrN(100) on Pmc2₁ AlGaN₂(010) [wurtzite (10-10)]", "family": "metals on semiconductors and insulators", "design": {"substrate": "AlGaN2", "film": "ZrN", "fit": 1}, "method": "One abrupt interface between two stoichiometric slabs in vacuum, at 0 K, with the film strained to the substrate. Indices are on the axes of each space group's standard setting. Each crystal was relaxed beforehand in r²SCAN+rVV10 in VASP. The learned potential PET-MAD ranked its faces and endings, and with D3 chose the arrangement, and but for magnetic metals and some other magnets set the film's thinning and inner displacements and each slab's far face, which DFT holds as they are. r²SCAN+rVV10 in our DFT code (PAW, 480 eV, dipole correction) relaxed up to 6 Å on each side of the interface, and the same atoms of each slab alone, for up to three pairs of endings. The values are those of the pair with the highest work of separation less the cost of its two cuts, which is the potential's less what the bare slabs gain in DFT. Band edges are those of the unstrained bulk crystals in HSE06, plus any spin–orbit shift from r²SCAN in VASP, lined up by the atoms' potentials in each slab's middle, and followed to the interface along any field there.", "check_against_measurements": {"summary": "The barriers were compared with published measurements on 249 pairs, whatever face was measured and with a pair's two barriers related by its measured gap, and were 0.45 eV off for electrons and 0.53 for holes (root mean square), with the largest misses on wide gaps. Their differences between two substrates under one metal beat predicting none, though for electrons only narrowly without the gaps of over 5 eV, but those between two metals on one substrate didn't: they were 0.44 eV off against 0.38, though 70% of those measured at 0.2 eV or more had the right sign. The works were compared with those of 62 pairs, mostly from liquid drops on ceramics or glass and then raised by 28% (the median by which the solid metals' calculated surface energies exceed their liquids' measured surface tensions), and were 0.76 J/m² too high on average, most of all on nitrides, SiC and diamond, and their differences were worse than predicting none (1.04 against 0.54 J/m²). The dipole is unchecked. Where two metals' barriers were calculated to differ by 0.65 eV or more, the measured difference was typically a third of that, so a ranking of metals is the calculation's, and may not hold in real contacts. The 25 electron barriers that were calculated at 0.6 eV or less, with 1.5 eV or more for holes, were 0.5 eV too low on average. About a fifth of the library was added after this comparison: most of its magnets, ordered alloys and semimetals, every crystal of over 24 atoms, and those with Pr, Nd or a noble gas. Eleven electron barriers with those metals, seven of them Cr's, were then 0.77 eV off, or 0.43 without Cr on BN, which was 2.2 eV too low. Three more were stopped unfinished.", "properties": {"electron barrier": {"bar": "missed, with an error in a change of substrate of 0.63 eV, against a bar of 0.40 and 1.31 for predicting no change", "least_change_taken_as_resolved": "0.65 eV"}, "hole barrier": {"bar": "missed, with an error in a change of substrate of 0.80 eV, against a bar of 0.40 and 1.71 for predicting no change", "least_change_taken_as_resolved": "0.8 eV"}}, "failed": {"a barrier's change between two metals on one substrate": "an error of 0.44 eV, against a bar of 0.40 and 0.38 for predicting no change", "work of separation": "an error in a change of 1.04 J/m², against a bar of 0.45 and 0.54 for predicting no change"}}, "known_limit": "Against measurements of liquid metals on crystals with a gap, this method's works of separation did worse than predicting no change. They are those of ideal, clean faces, and can be many times the measured ones, above all on diamond, SiC and nitrides.", "warnings": ["Under this face, AlGaN₂'s ordered cell has planes with unlike shares of Ga and Al, where a random alloy's are alike. So its bare levels and the values belong to this ordering and ending, and needn't be the alloy's.", "AlGaN₂ is a small ordered cell, which stands for a crystal whose mixed atoms are usually disordered. Its gap and band edges may differ from a random one's by a few tenths of an eV.", "Nothing tests how far the two crystals would react in time, or whether this interface could be grown. Other faces, endings or oxygen contents can give very different values."], "substrate": {"formula": "AlGaN2", "space_group": "Pmc2_1", "lattice_lengths_A": [3.141, 5.435, 5.088], "face": "(010)", "cells_in_the_ending": 1, "outer_planes_before_relaxing": "GaN, AlN at 0.9 Å, AlN at 2.7 Å", "on_the_relaxed_bare_face": "each element's outermost atom lies at a depth of 0.0 Å for N, 0.2 Å for Ga and 0.8 Å for Al", "hse06_gap_eV": 4.39, "r2scan_rvv10_gap_without_spin_orbit_coupling_eV": 3.55, "spin_orbit_coupling_included": true, "bare_ionisation_energy_eV": 6.84, "bare_electron_affinity_eV": 2.45}, "film": {"formula": "ZrN", "space_group": "Fm-3m", "lattice_lengths_A": [4.58, 4.58, 4.58], "face": "(100)", "cells_in_the_ending": 1, "outer_planes_before_relaxing": "ZrN, ZrN at 2.3 Å", "on_the_relaxed_bare_face": "each element's outermost atom lies at a depth of 0.0 Å for N and 0.1 Å for Zr", "note": "The lattice lengths are the unstrained crystal's, and the bare levels the strained film's.", "bare_work_function_eV": 2.19}, "fit": "3 cells of ZrN(100) on 2 of AlGaN₂(010), with [011] along [100], in 32.0 Å² and 100 atoms; the film is strained by +4.7% and −3.0% in the plane and −0.1% along its normal", "values": {"electron_barrier_eV": 1.84, "hole_barrier_eV": 2.55, "work_of_separation_J_per_m2": 1.85, "shortest_distance_across_A": 2.23, "interface_dipole_eV": -2.11}, "standard_errors": {}, "definitions": {"electron_barrier_eV": "The substrate's conduction edge less the Fermi level.", "hole_barrier_eV": "The Fermi level less the substrate's valence edge.", "work_of_separation_J_per_m2": "The energy to part the interface into two relaxed slabs, with the film still strained.", "shortest_distance_across_A": "The shortest distance between an atom of the substrate and one of the film.", "interface_dipole_eV": "How far joining raises the film's levels against the substrate's, from where a common vacuum level puts them."}, "search": ["the learned potential PET-MAD, with D3's dispersion, relaxed 32 placings, and has a work of separation of 1.83 J/m² for this one", "AlGaN₂ ends, before relaxing and in one cell of its face, in GaN, AlN at 0.9 Å, AlN at 2.7 Å", "ZrN ends, before relaxing and in one cell of its face, in ZrN, ZrN at 2.3 Å", "AlGaN₂'s indices are on its ordered cell's axes, and its (010) is the (10-10) face of its parent wurtzite"], "other_endings": [], "bonding": "shortest distance across 2.23 Å (Zr–N, the film's atom first); contacts within 1.17 times their covalent radii and 0.7 Å of both atoms' shortest: Zr–N 6.3 per nm² at 2.23–2.32 Å, Zr–Ga 6.3 per nm² at 2.69–2.96 Å", "structure": {"cell_A": [[3.141, 0.0, 0.0], [0.0, 10.175, 0.0], [0.0, 0.0, 48.0]], "symbols": "Ga N Al N N Al N Ga Ga N Al N N Al N Ga Ga N Al N N Al N Ga Ga N Al N N Al N Ga Ga N Al N N Al N Ga Ga N Al N N Al N Ga Ga N Al N N Al N Ga Ga N Al N N Al N Ga Zr N Zr N Zr N Zr N Zr N Zr N Zr N Zr N Zr N Zr N Zr N Zr N Zr N Zr N Zr N Zr N Zr N Zr N", "substrate_atoms": 64, "positions_from_the_learned_potential_A": [[3.14, 0.17, 7.32], [0.0, 1.96, 7.1], [1.57, 2.53, 7.87], [1.57, 4.42, 7.97], [1.57, 1.89, 9.71], [1.57, 0.01, 9.79], [3.14, 4.5, 10.62], [3.14, 2.53, 10.64], [0.0, 0.0, 12.48], [0.0, 1.96, 12.5], [1.57, 2.54, 13.38], [1.57, 4.43, 13.41], [1.57, 1.89, 15.14], [1.57, 0.0, 15.18], [0.0, 4.51, 16.05], [0.0, 2.55, 16.08], [0.0, 0.0, 17.91], [0.0, 1.96, 17.94], [1.57, 2.54, 18.81], [1.57, 4.43, 18.85], [1.57, 1.89, 20.58], [1.57, 0.0, 20.61], [0.0, 4.51, 21.49], [0.0, 2.55, 21.52], [3.14, 0.0, 23.35], [0.0, 1.95, 23.37], [1.57, 2.53, 24.21], [1.57, 4.42, 24.29], [1.57, 1.9, 25.99], [1.57, 10.17, 26.16], [3.14, 4.66, 26.99], [0.0, 2.65, 26.88], [3.14, 5.26, 7.32], [0.0, 7.05, 7.1], [1.57, 7.62, 7.87], [1.57, 9.51, 7.97], [1.57, 6.98, 9.71], [1.57, 5.1, 9.79], [3.14, 9.59, 10.62], [3.14, 7.62, 10.64], [0.0, 5.09, 12.48], [0.0, 7.05, 12.5], [1.57, 7.63, 13.38], [1.57, 9.52, 13.41], [1.57, 6.98, 15.14], [1.57, 5.09, 15.18], [0.0, 9.6, 16.05], [0.0, 7.63, 16.08], [0.0, 5.09, 17.91], [0.0, 7.05, 17.94], [1.57, 7.63, 18.81], [1.57, 9.52, 18.85], [1.57, 6.98, 20.58], [1.57, 5.09, 20.61], [0.0, 9.6, 21.49], [0.0, 7.63, 21.52], [3.14, 5.07, 23.34], [0.0, 7.04, 23.36], [1.57, 7.66, 24.16], [1.57, 9.54, 24.34], [1.57, 6.96, 25.92], [1.57, 5.09, 26.05], [3.14, 9.48, 27.03], [0.0, 7.63, 26.68], [1.57, 0.41, 40.72], [0.0, 8.89, 40.9], [3.14, 2.1, 38.54], [1.57, 0.41, 38.57], [1.57, 0.41, 36.27], [3.14, 2.1, 36.27], [3.14, 2.1, 33.98], [1.57, 0.41, 33.98], [1.57, 0.35, 31.75], [3.14, 2.11, 31.73], [3.13, 2.06, 29.59], [1.57, 0.43, 29.5], [1.57, 7.19, 40.72], [0.0, 5.5, 40.9], [3.14, 8.89, 38.54], [1.57, 7.19, 38.57], [1.57, 7.19, 36.27], [3.14, 8.89, 36.27], [3.14, 8.89, 33.98], [1.57, 7.19, 33.98], [1.57, 7.18, 31.6], [3.14, 8.87, 31.63], [3.14, 8.98, 29.3], [1.57, 7.18, 29.23], [1.57, 3.8, 40.72], [0.0, 2.1, 40.9], [3.14, 5.49, 38.54], [1.57, 3.8, 38.57], [1.57, 3.8, 36.27], [3.14, 5.5, 36.27], [3.14, 5.5, 33.98], [1.57, 3.8, 33.98], [1.57, 3.85, 31.72], [3.14, 5.5, 31.59], [3.14, 5.37, 29.19], [1.57, 3.77, 29.52]], "relaxed_positions_A": [[3.14, 0.17, 7.32], [0.0, 1.96, 7.1], [1.57, 2.53, 7.87], [1.57, 4.42, 7.97], [1.57, 1.89, 9.71], [1.57, 0.01, 9.79], [3.14, 4.5, 10.62], [3.14, 2.53, 10.64], [0.0, 0.0, 12.48], [0.0, 1.96, 12.5], [1.57, 2.54, 13.38], [1.57, 4.43, 13.41], [1.57, 1.89, 15.14], [1.57, 0.0, 15.18], [0.0, 4.51, 16.05], [0.0, 2.55, 16.08], [0.0, 0.0, 17.91], [0.0, 1.96, 17.94], [1.57, 2.54, 18.81], [1.57, 4.43, 18.85], [1.57, 1.89, 20.58], [1.57, 0.0, 20.61], [0.0, 4.51, 21.49], [0.0, 2.55, 21.52], [3.14, 0.01, 23.37], [0.0, 1.96, 23.35], [1.57, 2.52, 24.23], [1.57, 4.42, 24.31], [1.57, 1.87, 25.97], [1.57, 10.16, 26.19], [3.14, 4.7, 27.05], [0.0, 2.57, 26.97], [3.14, 5.26, 7.32], [0.0, 7.05, 7.1], [1.57, 7.62, 7.87], [1.57, 9.51, 7.97], [1.57, 6.98, 9.71], [1.57, 5.1, 9.79], [3.14, 9.59, 10.62], [3.14, 7.62, 10.64], [0.0, 5.09, 12.48], [0.0, 7.05, 12.5], [1.57, 7.63, 13.38], [1.57, 9.52, 13.41], [1.57, 6.98, 15.14], [1.57, 5.09, 15.18], [0.0, 9.6, 16.05], [0.0, 7.63, 16.08], [0.0, 5.09, 17.91], [0.0, 7.05, 17.94], [1.57, 7.63, 18.81], [1.57, 9.52, 18.85], [1.57, 6.98, 20.58], [1.57, 5.09, 20.61], [0.0, 9.6, 21.49], [0.0, 7.63, 21.52], [3.14, 5.07, 23.36], [-0.0, 7.04, 23.35], [1.57, 7.65, 24.17], [1.57, 9.53, 24.34], [1.57, 6.95, 25.9], [1.57, 5.07, 26.09], [3.14, 9.45, 27.07], [0.0, 7.59, 26.69], [1.57, 0.37, 40.76], [-0.0, 8.85, 40.94], [3.14, 2.07, 38.58], [1.57, 0.37, 38.62], [1.57, 0.37, 36.32], [3.14, 2.07, 36.32], [3.14, 2.07, 34.03], [1.57, 0.37, 34.03], [1.57, 0.31, 31.81], [3.14, 2.07, 31.77], [3.13, 1.99, 29.6], [1.57, 0.37, 29.55], [1.57, 7.16, 40.76], [-0.0, 5.46, 40.94], [3.14, 8.85, 38.58], [1.57, 7.15, 38.62], [1.57, 7.16, 36.32], [3.14, 8.85, 36.32], [3.14, 8.85, 34.03], [1.57, 7.16, 34.03], [1.57, 7.13, 31.68], [3.14, 8.82, 31.66], [3.14, 8.94, 29.34], [1.57, 7.11, 29.33], [1.57, 3.76, 40.76], [-0.0, 2.07, 40.94], [3.14, 5.46, 38.58], [1.57, 3.76, 38.62], [1.57, 3.76, 36.32], [3.14, 5.46, 36.32], [3.14, 5.46, 34.03], [1.57, 3.76, 34.03], [1.57, 3.82, 31.77], [3.14, 5.47, 31.66], [3.14, 5.33, 29.19], [1.57, 3.77, 29.58]], "largest_force_eV_per_A": 0.016}, "run_times": ["structure search with the learned potential PET-MAD and D3 (100 atoms): 221 s on 16 vCPUs (AMD EPYC).", "r²SCAN+rVV10 potentials and edges of a bulk crystal in our DFT code (8 atoms): 5 s on 16 vCPUs (AMD EPYC).", "HSE06 band edges of a bulk crystal in our DFT code (8 atoms): 7 s on 16 vCPUs (AMD EPYC).", "r²SCAN+rVV10 relaxation of a slab in our DFT code, 3 runs (36 to 100 atoms): 31 to 332 s each on 16 vCPUs (AMD EPYC).", "r²SCAN+rVV10 single point of a slab in our DFT code, 3 runs (36 to 100 atoms): 13 to 183 s each on 16 vCPUs (AMD EPYC)."]}